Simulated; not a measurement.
{"formula": "Cm6HfO12", "space_group": "R-3", "property": "phonon spectrum", "method": {"name": "harmonic phonons by finite displacements in r²SCAN", "program": "The DFT code for the forces and phonopy 4.13 for the interpolation, with our own scripts for the force constants and sums", "known_error": "In our tests on crystals that r²SCAN makes magnetic metals, the highest optical frequency at Γ, without any longitudinal shift, was typically 4% from the measured one and at worst 19% (12 crystals), but it gave a stable ferromagnet (hcp Co) a large imaginary mode in two programs."}, "notes": ["The force constants are from frozen waves at 4 distinct wavevectors, on a superlattice that is at least 13 Å across.", "The electrons are smeared by 0.15 eV, which weakens any anomaly that comes from the Fermi surface.", "The sums over the modes are given whether or not the crystal survives to each temperature, and leave out anharmonicity, thermal expansion, the electrons' part and the spins' part.", "The k-points can move a metal's low modes far: in our tests a denser mesh raised one by half in one metal, and made a large imaginary one real in another.", "An instability that the Fermi surface causes between the calculated wavevectors could be missed, as could a weak one to a uniform strain.", "The Debye temperature is that of a Debye spectrum with the same mean frequency, and can lie far from the usual one, which rests on the sound waves.", "The dispersion's lines are in the reciprocal axes of the conventional cell, and run from Γ up to the wave that doubles the primitive cell. A point with * is interpolated, which is least sure for the lowest branches, and can make a real mode imaginary.", "Wavevectors q are in the reciprocal axes of the conventional cell. After ≡ comes the shortest equivalent one.", "The vibrations are calculated without spin–orbit coupling, which can shift them with such heavy atoms.", "We haven't tested the vibrations of any compound of Np, Pu, Am or Cm against measurement.", "The remaining notes are on the crystal's structure and ground state.", "Nearly all the compounds of Cm from which the hull is built are copies of like elements' compounds, so a missing competing phase is likelier than usual.", "A partly filled 5f shell has several states in r²SCAN, and a calculation can end in one that is up to 0.1 eV per atom above the lowest, with another gap and another ranking of the magnetic orders.", "The ground state's moments on curium are the spins alone, without the orbital moments that spin–orbit coupling brings. The real moments on curium, and their order, may be quite different, or they may vanish.", "r²SCAN can choose the wrong magnetic order in a metal."], "caution": "Some of these results are doubtful; see the notes after them.", "values": {"has_imaginary_modes": false, "highest_frequency_cm-1": 675, "optical_frequencies_at_gamma_cm-1": [80, 80, 82, 90, 92, 92, 98, 116, 116, 118, 118, 127, 132, 139, 151, 151, 156, 156, 224, 224, 235, 243, 243, 263, 279, 283, 283, 289, 289, 302, 302, 311, 317, 317, 317, 347, 347, 349, 354, 391, 394, 394, 396, 398, 398, 422, 440, 450, 450, 493, 493, 522, 522, 675], "frequencies_at_zone_boundary_cm-1": {"q = (1/2, 0, 1/2)": [55, 58, 60, 67, 76, 78, 82, 90, 96, 98, 100, 104, 108, 121, 128, 134, 143, 147, 155, 158, 170, 222, 227, 241, 243, 265, 266, 271, 272, 277, 278, 284, 291, 302, 307, 310, 317, 323, 345, 347, 357, 374, 376, 382, 383, 396, 405, 423, 424, 445, 448, 451, 494, 506, 512, 519, 672], "q = (0, 1/2, 1)": [62, 65, 66, 71, 77, 79, 83, 84, 91, 92, 101, 102, 117, 118, 125, 139, 143, 147, 148, 163, 174, 216, 227, 232, 241, 255, 264, 265, 269, 276, 280, 286, 289, 296, 307, 311, 316, 324, 344, 345, 367, 370, 378, 379, 394, 398, 406, 417, 419, 440, 451, 459, 503, 504, 513, 517, 670], "q = (0, 0, 3/2) ≡ (0, 1, 1/2)": [65, 65, 70, 82, 82, 83, 86, 86, 92, 93, 96, 96, 100, 100, 144, 144, 147, 147, 156, 156, 164, 211, 229, 229, 238, 238, 247, 265, 265, 280, 280, 282, 285, 285, 297, 305, 341, 341, 347, 352, 352, 369, 383, 383, 407, 407, 408, 414, 422, 422, 444, 468, 502, 502, 518, 518, 667]}, "dispersion_cm-1": {"(ζ, 0, 0)": {"ζ = 0": [0, 0, 0, 80, 80, 82, 90, 92, 92, 98, 116, 116, 118, 118, 127, 132, 139, 151, 151, 156, 156, 224, 224, 235, 243, 243, 263, 279, 283, 283, 289, 289, 302, 302, 311, 317, 317, 317, 347, 347, 349, 354, 391, 394, 394, 396, 398, 398, 422, 440, 450, 450, 493, 493, 522, 522, 675], "ζ = 3/4*": [59, 61, 65, 70, 74, 80, 84, 87, 93, 97, 101, 108, 111, 114, 123, 140, 142, 147, 157, 164, 166, 219, 223, 232, 251, 257, 261, 267, 271, 275, 278, 282, 288, 291, 305, 307, 327, 334, 338, 345, 358, 375, 378, 387, 391, 398, 406, 413, 430, 432, 442, 464, 499, 504, 514, 519, 670], "ζ = 3/2": [62, 65, 66, 71, 77, 79, 83, 84, 91, 92, 101, 102, 117, 118, 125, 139, 143, 147, 148, 163, 174, 216, 227, 232, 241, 255, 264, 265, 269, 276, 280, 286, 289, 296, 307, 311, 316, 324, 344, 345, 367, 370, 378, 379, 394, 398, 406, 417, 419, 440, 451, 459, 503, 504, 513, 517, 670]}, "(ζ, ζ, 0)": {"ζ = 0": [0, 0, 0, 80, 80, 82, 90, 92, 92, 98, 116, 116, 118, 118, 127, 132, 139, 151, 151, 156, 156, 224, 224, 235, 243, 243, 263, 279, 283, 283, 289, 289, 302, 302, 311, 317, 317, 317, 347, 347, 349, 354, 391, 394, 394, 396, 398, 398, 422, 440, 450, 450, 493, 493, 522, 522, 675], "ζ = 1/3*": [48, 50, 71, 76, 77, 83, 85, 89, 92, 97, 98, 103, 106, 116, 132, 137, 139, 146, 157, 161, 170, 219, 226, 235, 247, 254, 264, 267, 274, 275, 281, 287, 289, 297, 304, 317, 321, 324, 341, 346, 361, 363, 375, 386, 393, 394, 403, 416, 427, 437, 450, 459, 499, 506, 511, 519, 672], "ζ = 1/2": [62, 65, 66, 71, 77, 79, 83, 84, 91, 92, 101, 102, 117, 118, 125, 139, 143, 147, 148, 163, 174, 216, 227, 232, 241, 255, 264, 265, 269, 276, 280, 286, 289, 296, 307, 311, 316, 324, 344, 345, 367, 370, 378, 379, 394, 398, 406, 417, 419, 440, 451, 459, 503, 504, 513, 517, 670]}, "(0, 0, ζ)": {"ζ = 0": [0, 0, 0, 80, 80, 82, 90, 92, 92, 98, 116, 116, 118, 118, 127, 132, 139, 151, 151, 156, 156, 224, 224, 235, 243, 243, 263, 279, 283, 283, 289, 289, 302, 302, 311, 317, 317, 317, 347, 347, 349, 354, 391, 394, 394, 396, 398, 398, 422, 440, 450, 450, 493, 493, 522, 522, 675], "ζ = 3/4*": [51, 51, 71, 71, 72, 78, 84, 84, 100, 102, 102, 105, 116, 122, 122, 130, 145, 145, 161, 163, 163, 227, 227, 228, 254, 258, 258, 271, 271, 276, 276, 282, 296, 296, 299, 315, 321, 321, 350, 350, 351, 379, 383, 383, 392, 401, 404, 404, 426, 440, 440, 459, 498, 498, 519, 519, 672], "ζ = 3/2": [65, 65, 70, 82, 82, 83, 86, 86, 92, 93, 96, 96, 100, 100, 144, 144, 147, 147, 156, 156, 164, 211, 229, 229, 238, 238, 247, 265, 265, 280, 280, 282, 285, 285, 297, 305, 341, 341, 347, 352, 352, 369, 383, 383, 407, 407, 408, 414, 422, 422, 444, 468, 502, 502, 518, 518, 667]}}, "density_of_states": {"bin_width_cm-1": 40, "percent_of_modes": [1, 9, 15, 10, 3, 5, 11, 11, 8, 9, 7, 4, 7, 0, 0, 0, 2]}, "mean_frequency_cm-1": 266, "mean_frequency_by_element_cm-1": {"Cm": 110, "Hf": 150, "O": 354}, "debye_temperature_of_the_mean_frequency_K": 511, "widest_gap_cm-1": 145, "branch_groups": [{"branches": 21, "range_cm-1": [0, 174], "kinetic_energy_percent": {"Cm": 82, "Hf": 12}}, {"branches": 31, "range_cm-1": [211, 468], "kinetic_energy_percent": {"O": 96}}, {"branches": 4, "range_cm-1": [493, 522], "kinetic_energy_percent": {"O": 100}}, {"branches": 1, "range_cm-1": [667, 675], "kinetic_energy_percent": {"O": 100}}], "zero_point_energy_meV_per_atom": 49.5, "vibrational_free_energy_meV_per_atom": {"50 K": 49, "100 K": 46, "200 K": 33, "298 K": 11, "600 K": -96, "1000 K": -296}, "vibrational_entropy_J_per_K_mol_atoms": {"50 K": 2.5, "100 K": 7.7, "200 K": 17.7, "298 K": 25.6, "600 K": 41.5, "1000 K": 53.9}, "isochoric_heat_capacity_J_per_K_mol_atoms": {"50 K": 4.8, "100 K": 10.6, "200 K": 18.1, "298 K": 21.2, "600 K": 23.9, "1000 K": 24.6}, "isochoric_specific_heat_at_298_K_J_per_g_K": 0.218, "mean_on_site_force_constant_N_per_m": {"Cm": 217, "Hf": 288, "O": 129}, "rms_displacement_along_one_axis_at_298_K_Å": {"Cm": 0.065, "Hf": 0.06, "O": 0.083}, "rms_displacement_along_one_axis_at_0_K_Å": {"Cm": 0.027, "Hf": 0.028, "O": 0.058}, "rms_displacement_by_axis_at_298_K_Å": {"Cm": {"c": 0.063, "perpendicular to c": 0.065}, "Hf": {"c": 0.062, "perpendicular to c": 0.059}, "O": {"c": 0.082, "perpendicular to c": 0.084}}}, "structure": {"cell": {"a": 10.041, "c": 9.568}, "sites": [["Cm", "18f", 0.0497, 0.2597, 0.6544], ["Hf", "3a", 0, 0, 0], ["O", "18f", 0.0355, 0.2226, 0.3998], ["O", "18f", 0.0393, 0.1986, 0.8915]], "relaxed_in": "r²SCAN", "starting_structure": "a guess, made by putting other elements into another crystal's structure, with its cell estimated from like compounds, by learned potentials and a fit to DFT's volumes"}, "ground_state": {"method": "r²SCAN", "program": "dft", "energy_above_hull_meV_per_atom": 0, "magnetic_order": "ferromagnetic"}, "notes_on_the_results": {"notes": ["The zone's boundary is listed only where a wave doubles the cell. The softest mode there has 79% of its kinetic energy on Cm and 15% on Hf, and moves the atoms mostly perpendicular to c.", "It's calculated as a metal, without LO–TO splitting, so if the real crystal has a gap, the top of each band of modes may be too low.", "The forces are those of its calculated ferromagnetic order at 0 K.", "The remaining notes are on the crystal's structure and ground state.", "r²SCAN puts the filled 5f levels of curium too high and the empty ones too low, which can close a gap, and then makes its magnetic order unreliable. Such salts are usually insulators, so the real crystal may well have a gap.", "Spin–orbit coupling takes the ground state's density of states at the Fermi level from 0.35 to 0.47 per eV per atom."]}, "run_times": {"this_property": ["r²SCAN single point, 92 runs (spin-polarised): from 78 s (19 atoms, 160 k-points) to 18 min (38 atoms, 80 k-points) on 16 vCPUs, summing to 13 h.", "phonopy, phonon spectrum and thermal properties from given force constants (19 atoms): 3 s on 4 vCPUs (AMD EPYC).", "phonopy, phonon density of states from given force constants (19 atoms): 2 s on 4 vCPUs (AMD EPYC).", "phonopy, phonon dispersion from given force constants (19 atoms): 1 s on 4 vCPUs (AMD EPYC).", "Together these used 213 vCPU-hours."]}}